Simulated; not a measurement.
{"formula": "CaY2PdO6", "space_group": "P2_1/c", "property": "effective masses", "method": {"name": "r²SCAN without spin–orbit coupling or phonons, as the bare bands' conductivity masses, averaged over each edge's carriers at 300 K", "program": "The DFT code and BoltzTraP2 26.3.1"}, "notes": ["A carrier's mass is the harmonic mean over directions.", "The distance to the next band is the least at one k-point, among the states within 0.1 eV of the edge.", "Coordinates of k are in the reciprocal axes of the conventional cell.", "The remaining notes are on the crystal's structure and ground state.", "In our tests on compounds of Rh, Ir, Pd, Pt or Au with oxygen or a halogen, the gap in r²SCAN was typically 30 to 50% narrower than HSE06's, which may itself be too wide."], "caution": "Some of these results are doubtful; see the notes after them.", "values": {"electron_mass_mₑ": 3.2, "electron_masses_by_direction_mₑ": {"along b": 1.7, "at 2° from a": 3.4, "at 2° from the normal to the ab plane": 18}, "electron_density_of_states_mass_mₑ": 8.4, "effective_density_of_conduction_states_at_300_K_per_cm3": 6.1e+20, "conduction_bottom_at": "zone-boundary point k = (0.5, 0.5, −0.5)", "distance_to_the_next_conduction_band_eV": 0.0, "hole_mass_mₑ": 2.0, "hole_masses_by_direction_mₑ": {"at 7° from the normal to the bc plane": 1.6, "along b": 2.2, "at 7° from c": 2.5}, "hole_density_of_states_mass_mₑ": 1.9, "effective_density_of_valence_states_at_300_K_per_cm3": 6.6e+19, "valence_top_at": "zone-boundary point k = (0.5, 0, −1)", "distance_to_the_next_valence_band_eV": 0.16}, "structure": {"cell": {"a": 5.441, "b": 5.82, "c": 9.636, "beta": 124.69}, "sites": [["Y", "4e", 0.2643, 0.066, 0.7421], ["Ca", "2a", 0, 0, 0], ["Pd", "2d", 0.5, 0, 0.5], ["O", "4e", 0.1309, 0.0724, 0.2698], ["O", "4e", 0.2554, 0.6765, 0.0567], ["O", "4e", 0.4132, 0.2121, 0.0826]], "relaxed_in": "r²SCAN", "starting_structure": "a guess, made by putting other elements into a known structure and scaling its cell"}, "ground_state": {"method": "r²SCAN", "program": "dft", "energy_above_hull_meV_per_atom": 62, "magnetic_order": "none"}, "notes_on_the_results": {"notes": ["Two bands meet at the conduction bottom.", "The remaining notes are on the crystal's structure and ground state.", "The crystal's relaxation moved far from the starting structure."], "on_the_method": {"known_error": "We have no test on bands as narrow as its electrons', whose masses depend strongly on the functional, and whose real carriers often hop as small polarons."}}, "run_times": {"this_property": ["r²SCAN single point with band energies, 6 runs (20 atoms, 36 k-points): from 14 s (bands at 67 k-points) to 31 s (bands at 320 k-points) on 16 vCPUs (AMD EPYC), summing to 1.9 min.", "BoltzTraP2, band interpolation and Boltzmann transport (20 atoms, 9 bands, 675 irreducible k-points): 30 s on 4 vCPUs (AMD EPYC).", "Together these used 33 vCPU-minutes."]}}